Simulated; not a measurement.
{"property": "nucleation of a metal on a surface: a small cluster, flat against heaped", "metal": "Sn", "atoms": 6, "substrate": "Mo(110), with half a layer of O in threefold hollows (2×1)", "series": ["Sn clusters on Mo(110), with half a layer of O in threefold hollows (2×1), by the number of atoms", "Clusters of 6 atoms on Mo(110), with half a layer of O in threefold hollows (2×1), by the metal", "Clusters of 6 Sn atoms, by the substrate"], "slab": "The slab was cut from the bulk crystal, with 4 atomic layers. The lowest 2 are held at the bulk's places. Its cell has 72 atoms. The pattern of O is borrowed from W(110).", "method": "Plane-wave PAW DFT, with a dipole correction, a 3×3 k-mesh and 0.15 eV of Gaussian smearing, from which the energies are extrapolated to none. r²SCAN+rVV10 (cutoff 570 eV) chose the structures. RPBE (510 eV) and PBEsol (510 eV) relaxed those again wherever they give a value, with no wider search. All are on r²SCAN+rVV10's lattice. In the DFT code each final energy had a search for lower electronic states with collinear spins, which doesn't try every magnetic order. There is no spin–orbit, zero-point or thermal term, and no vibrations were calculated. The free atom is in each method's lowest state, which needn't be the real atom's.", "search": "The learned potentials PET-MAD-S v1.6.0 and PET-OMat-S v1.0.0 (with D3) and a third one relaxed 570 random, grown and altered starts, and any that split or came within 4.3 Å of its periodic image was dropped. r²SCAN+rVV10 at 450 eV on a 2×2 k-mesh shifted off Γ began to relax 24 of their low structures, and went on with 8, of which 3 had the full settings. A potential also chose some of the relaxations' steps, but every structure here ends on DFT's own forces (at most 0.06 eV/Å, or 0.08 in the other relaxed methods).", "definitions": "A cluster is heaped if an atom sits on top of others, or stands over 1.2 Å above one and clearly further from the slab, so an upright one counts. Any other is called flat, and can be tilted, puckered or even three-dimensional. Either may be a saddle. One under which a bond of the slab has parted counts apart, as reacted. Reactions, alloying and defects weren't searched for. But for their difference, the energies are of the lower of flat and heaped, and a positive binding is a gain.", "known_errors": "This method missed our own marks against measurements. In r²SCAN+rVV10, dimers' binding on metals had a median error of 47% (0.09 eV; always guessing the measured median gives 34%), too strong in 6 of 14, with the right sign in 10 of 11 changes over 0.1 eV. Lone atoms' binding, nearly all on metals, had a median error of 26% (0.53 eV; always guessing the measured median gives 15%), too strong in 21 of 26, with the right sign in 48 of 62 changes over 0.1 eV. Whether the flat cluster of six is the lower gave the observed wetting in 50 of 59 pairs, and wrongly said 'wets' in 9 and 'does not wet' in 0, while guessing that metals alone are wetted gets 50. No nitride, silica or passivated face was among these. A search of twice the effort from another seed, on 25 random pairs of this sort, ended over 0.1 eV lower for 8 of 129 structures and as much higher for 1 (by at most 1.2 eV, or 11% of that one's binding against free atoms). It found 6 forms that the first hadn't, and missed 3. With a denser mesh (and a metal one layer thicker) or a wider sheet, the binding per atom of 12 clusters of four against free atoms moved by at most 0.09 eV (2%). Heaped less flat moved by at most 0.11 eV (10% of its mean size), but for one case whose new search missed the lowest heap, by 2.0 eV.", "doubts": ["Some of these results are doubtful; see the notes after them."], "energies_eV": {"heaped less flat, for the whole cluster (positive if flat is lower)": {"r²SCAN+rVV10": 0.56, "RPBE": 0.22, "PBEsol": 0.45}, "binding per atom, against lone adatoms": {"r²SCAN+rVV10": -0.01, "RPBE": -0.09, "PBEsol": -0.01}, "binding of the last atom, against a lone adatom": {"r²SCAN+rVV10": 0.06, "RPBE": -0.1, "PBEsol": 0.02}, "binding per atom, against free atoms": {"r²SCAN+rVV10": 3.58, "RPBE": 2.72, "PBEsol": 3.68}, "binding against two clusters, of 4 and 2 atoms": {"r²SCAN+rVV10": 0.32, "RPBE": 0.06, "PBEsol": 0.27}, "binding against two clusters, of 3 and 3 atoms": {"r²SCAN+rVV10": 0.14, "RPBE": -0.22, "PBEsol": -0.07}}, "agreement_on_the_sign": {"heaped less flat, for the whole cluster (positive if flat is lower)": "all 3 methods agree", "binding per atom, against lone adatoms": "too close to tell, as a value is within 0.04 eV of zero"}, "reacted_over_the_lowest_intact_in_r²SCAN+rVV10_eV": -1.86, "structures_in_r²SCAN+rVV10": {"surface_cell_ang": [[10.89, 0.0], [-3.63, 10.27]], "flat": {"shape": "planar", "raised_atoms": 0, "distances_between_neighbours_ang": [2.9, 3.01, 3.05, 3.1, 3.3, 3.46], "each_atom's_nearest_in_the_slab_ang": ["O 2.27", "Mo 2.94, Mo 2.96, O 3.14, Mo 3.31, O 3.33", "Mo 2.87, Mo 2.94, Mo 2.97, O 3.07", "O 2.52", "O 2.34", "O 2.17, O 2.20"], "heights_over_the_clean_slab's_highest_atom_but_H_ang": [1.28, 1.5, 1.29, 1.36, 1.24, 1.86], "largest_move_of_a_slab_atom_but_H_ang": 0.33, "bader_charge_e": 1.93, "atoms'_Hirshfeld_moments_muB": [0.0, 0.0, 0.0, 0.0, 0.0, 0.0], "moment_of_the_cell_muB": 0.0, "work_function_eV": 4.26, "binding_within_the_cluster_lifted_off_and_frozen_eV": 10.28, "binding_of_that_frozen_cluster_to_the_slab_eV": 11.17, "distance_to_its_periodic_image_ang": 4.6, "atoms_from_its_middle_ang": ["Sn -3.76 0.96 -0.14", "Sn 2.57 0.66 0.08", "Sn 3.24 -2.14 -0.13", "Sn -2.84 -1.95 -0.06", "Sn 0.75 3.41 -0.18", "Sn 0.05 -0.93 0.44"], "nearest_slab_atoms_ang": ["O -0.46 0.31 -1.27", "O 0.39 -2.27 -1.28", "O -5.65 0.40 -1.25", "O -1.26 2.93 -1.30", "O -4.98 -2.27 -1.36", "Mo 4.44 -3.05 -2.58", "Mo 1.73 4.67 -2.58", "Mo -2.78 2.15 -2.60", "Mo -3.63 -3.21 -2.59", "Mo -0.03 1.93 -2.60", "Mo 3.54 -0.42 -2.50", "Mo 2.64 2.10 -2.49", "Mo 1.82 -3.17 -2.53", "Mo -4.53 -0.63 -2.59", "Mo -1.94 -0.45 -2.56", "Mo -0.88 4.56 -2.55", "Mo -5.40 1.99 -2.57", "Mo 0.95 -0.56 -2.54", "O 4.18 2.94 -1.38", "Mo -1.04 -3.03 -2.56", "O 3.18 5.44 -1.38"]}, "heaped": {"shape": "three-dimensional", "raised_atoms": 1, "distances_between_neighbours_ang": [2.9, 3.0, 3.02, 3.06, 3.1, 3.12], "each_atom's_nearest_in_the_slab_ang": ["O 2.32", "O 2.35", "O 2.87, Mo 2.89, O 2.95, Mo 3.04", "O 2.35", "O 2.83, Mo 2.90, Mo 2.93, Mo 2.99, O 3.24", "O 3.36"], "heights_over_the_clean_slab's_highest_atom_but_H_ang": [1.27, 1.22, 1.52, 1.28, 1.25, 3.24], "largest_move_of_a_slab_atom_but_H_ang": 0.26, "bader_charge_e": 1.37, "atoms'_Hirshfeld_moments_muB": [0.0, 0.0, 0.0, 0.0, 0.0, 0.0], "moment_of_the_cell_muB": 0.0, "work_function_eV": 4.35, "binding_within_the_cluster_lifted_off_and_frozen_eV": 10.62, "binding_of_that_frozen_cluster_to_the_slab_eV": 10.27, "distance_to_its_periodic_image_ang": 5.1, "atoms_from_its_middle_ang": ["Sn 1.99 2.24 -0.36", "Sn 3.04 -0.67 -0.41", "Sn -1.45 -0.46 -0.11", "Sn -3.33 2.03 -0.35", "Sn -1.23 -3.35 -0.38", "Sn 0.98 0.22 1.61"], "nearest_slab_atoms_ang": ["O 0.07 1.64 -1.52", "O 0.99 -0.98 -1.53", "O -5.35 1.61 -1.47", "O -3.77 -3.57 -1.59", "Mo 3.02 3.34 -2.77", "Mo 2.19 -1.97 -2.83", "Mo -1.56 0.80 -2.70", "Mo 3.92 0.83 -2.72", "Mo -2.36 -4.52 -2.78", "Mo -2.43 3.36 -2.77", "Mo -0.63 -1.74 -2.75", "Mo -4.18 0.61 -2.80", "Mo 0.28 -4.34 -2.75", "Mo 1.28 0.63 -2.83", "Mo 0.39 3.25 -2.80", "Mo 4.80 -1.78 -2.73", "Mo -5.04 3.23 -2.76", "O 1.76 -3.59 -1.60", "O 4.50 4.15 -1.58", "Mo -3.23 -1.90 -2.72"]}, "reacted": {"shape": "planar", "distances_between_neighbours_ang": [2.86, 3.06, 3.07, 3.09, 3.11, 3.29, 3.3, 3.43], "each_atom's_nearest_in_the_slab_ang": ["Mo 2.84, Mo 2.96, Mo 3.03, O 3.25", "Mo 2.86, Mo 2.88, Mo 2.95, O 3.08", "O 2.79, Mo 2.93, Mo 2.96, Mo 3.15", "O 2.15, O 2.20, O 2.25", "O 2.52", "Mo 2.80, Mo 2.86, Mo 3.02"], "heights_over_the_clean_slab's_highest_atom_but_H_ang": [1.26, 1.19, 1.32, 1.72, 1.41, 1.13], "slab_bonds_parted": {"Mo–O": 8}, "largest_move_of_a_slab_atom_but_H_ang": 2.17, "bader_charge_e": 1.53, "atoms'_Hirshfeld_moments_muB": [0.0, 0.0, 0.0, 0.0, 0.0, 0.0], "moment_of_the_cell_muB": 0.0, "work_function_eV": 4.47, "distance_to_its_periodic_image_ang": 4.8, "atoms_from_its_middle_ang": ["Sn -1.63 -1.30 -0.08", "Sn -2.63 1.60 -0.14", "Sn 0.22 1.58 -0.02", "Sn 2.88 3.49 0.38", "Sn 1.43 -1.28 0.07", "Sn -0.28 -4.08 -0.21"], "nearest_slab_atoms_ang": ["O 1.72 4.41 -1.17", "O 2.73 1.95 -1.19", "O 4.38 4.17 -1.16", "O 3.52 -0.74 -1.23", "Mo -1.37 -5.26 -2.50", "Mo -2.27 -2.73 -2.45", "Mo 0.44 -2.48 -2.46", "Mo -4.06 2.48 -2.46", "Mo -1.37 2.65 -2.51", "Mo -0.45 0.06 -2.43", "Mo -3.16 -0.17 -2.44", "Mo 1.32 2.78 -2.50", "Mo 1.33 -5.12 -2.55", "Mo 2.24 0.23 -2.48", "O -5.50 1.70 -1.28", "Mo 3.10 -2.37 -2.47", "O -4.64 -0.91 -1.24", "O -3.75 -3.50 -1.24", "Mo 4.14 2.61 -2.54", "Mo 3.20 5.19 -2.50"]}}, "lone_adatom": {"binding_against_the_free_atom_eV": {"r²SCAN+rVV10": 3.58, "RPBE": 2.81, "PBEsol": 3.69}, "in_r²SCAN+rVV10": {"each_atom's_nearest_in_the_slab_ang": ["O 2.30"], "heights_over_the_clean_slab's_highest_atom_but_H_ang": [1.23], "largest_move_of_a_slab_atom_but_H_ang": 0.18, "bader_charge_e": 0.48, "atoms'_Hirshfeld_moments_muB": [0.0], "moment_of_the_cell_muB": 0.0, "work_function_eV": 4.87}}, "free_atom's_unpaired_electrons": {"r²SCAN+rVV10": 2.0, "RPBE": 2.0, "PBEsol": 2.0}, "clean_slab_in_r²SCAN+rVV10": {"work_function_eV": 5.16}, "other_runs": "Those of the lone adatom, the clean slab and the other references are in this pair's record of two atoms, and each smaller cluster's in its own.", "notes_on_the_results": {"doubts": ["With 4, 5 and 6 Sn a learned potential gave a lower structure that came too near its periodic image, such as an endless chain, so a larger cell may hold a lower and longer shape.", "With 6 Sn a reacted structure lies lower in r²SCAN+rVV10, so the intact ones that the energies use are only metastable.", "The program questioned the state or energy of the free atom in PBEsol (fractionally_occupied_shell)."]}, "run_times": ["relaxations with a learned potential, and not DFT, 5 runs (78 atoms): 1 to 21 s each on one shared H100.", "search for a cluster's structures on the learned potential PET-MAD-S v1.6.0 (78 atoms): 536 s on 8 vCPUs (Intel Xeon).", "search for a cluster's structures on the learned potential PET-OMat-S v1.0.0 (78 atoms): 729 s on 8 vCPUs (Intel Xeon).", "r²SCAN+rVV10 points of a first look at a cluster, in the DFT code, 11 runs (78 atoms): 10 to 11 s each on one H100.", "r²SCAN+rVV10 points of a first look at a cluster (first steps chosen on PET-OMat-S v1.0.0, corrected to them), in the DFT code, 7 runs (78 atoms): 17 s each on one H100.", "r²SCAN+rVV10 points of a first look at a cluster (first steps chosen on PET-MAD-S v1.6.0, corrected to them), in the DFT code, 6 runs (78 atoms): 18 to 36 s each on one H100.", "r²SCAN+rVV10 points that relax a cluster (first steps chosen on PET-OMat-S v1.0.0, corrected to them), in the DFT code, 5 runs (78 atoms): 31 to 69 s each on one H100.", "r²SCAN+rVV10 points that relax a cluster, with the search for lower states (first steps chosen on PET-MAD-S v1.6.0, corrected to them), in the DFT code, 2 runs (78 atoms): 55 to 56 s each on one H100.", "r²SCAN+rVV10 points that relax a cluster, with the search for lower states (first steps chosen on PET-OMat-S v1.0.0, corrected to them), in the DFT code (78 atoms): 65 s on one H100.", "RPBE points that relax a cluster, with the search for lower states (first steps chosen on PET-MAD-S v1.6.0, corrected to them), in the DFT code, 2 runs (78 atoms): 36 to 37 s each on one H100.", "PBEsol points that relax a cluster, with the search for lower states (first steps chosen on PET-MAD-S v1.6.0, corrected to them), in the DFT code, 2 runs (78 atoms): 35 to 52 s each on one H100.", "r²SCAN+rVV10 single points of a cluster lifted off its slab, with the search for lower states, in the DFT code, 2 runs (6 atoms): 15 to 20 s each on one H100."]}